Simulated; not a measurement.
{"series": "Adsorption of CF2 on hydroxylated Al₂O₃, beyond DFT", "what_changes": "its form and face", "about": "These values are gathered from the members' own records, and the series may have further members that aren't given here. A pair of members is compared in the methods that have both. The methods disagree on it if two put it in opposite orders, each by more than any stated margin, and it's otherwise too close to tell if one is within that margin. Signs are counted likewise. A percentage is null where the mean size is within the margin. Agreement between methods doesn't show that they're right.", "quantities": [{"quantity": "adsorption energy, in eV", "methods_and_checks": ["Plane-wave PAW DFT, with one adsorbate in a periodic slab's cell. A learned potential proposed the poses, r²SCAN+rVV10 relaxed the best, and the other functionals took its lowest structure, which they relaxed again on metals and left as it was elsewhere, so another form may be lower in them. Each value is for the lowest structure found in which the adsorbate stays whole, counted from the clean slab and the free adsorbate, and is negative for binding. A member that reacted in every start, or in effect in its lowest structure, is missing. Reactions weren't searched for and no barrier was calculated, so a member with no remark on a lower product may be only metastable too. Members can also differ in their cell, as each one's coverage shows, and unlike surfaces in their slab's thickness and in how fully they're ended. The methods beyond DFT are single points on r²SCAN+rVV10's structures. The RPA takes the whole slab and PBEsol's orbitals, and rSE adds renormalised single excitations. A CCSD(T)-corrected value is RPA+rSE's on the slab, or failing that r²SCAN+rVV10's, plus CCSD(T)'s difference from it on a capped cluster."], "members": [{"member": "hydroxylated α-Al₂O₃(0001), with 15.3 bridging OH per nm²", "note": "0.7 per nm²; C bonded to the surface's O at 1.57 Å, hydrogen-bonded; in r²SCAN+rVV10 its class is unchecked against measurements; in RPA+rSE its class is unchecked against measurements", "RPA+rSE": -0.41, "RPA": -0.28, "r²SCAN+rVV10": -0.69, "rev-vdW-DF2": -0.59, "RPBE-D3": -0.41, "HSE06-D3": -0.58, "ωB97M-V": -0.49}, {"member": "amorphous Al₂O₃ with 7.2 OH per nm²", "note": "0.9 per nm²; C bonded to the surface's O at 1.37 Å, with 1 Al–O bond of the slab opened, reaching below the outermost atoms; counted from a metastable form of the clean slab; the search also met a lower product of a reaction, at -2.57 eV in r²SCAN+rVV10; in r²SCAN+rVV10 its class is unchecked against measurements; in RPA+rSE its class is unchecked against measurements", "RPA+rSE": -0.95, "RPA": -0.88, "r²SCAN+rVV10": -1.29, "rev-vdW-DF2": -1.16, "RPBE-D3": -0.91, "HSE06-D3": -1.26, "ωB97M-V": -1.08}], "agreement": {"margin": 0.05, "all methods": {"on_each_member's_sign": {"agree": 2, "disagree": 0}, "on_each_pair's_order": {"agree": 1, "disagree": 0}}, "RPA against RPA+rSE": {"on_each_member's_sign": {"agree": 2, "disagree": 0}, "on_each_pair's_order": {"agree": 1, "disagree": 0}, "mean_difference": 0.1, "mean_absolute_difference_as_percent_of_the_mean_size": 14.7, "mean_absolute_difference_in_changes_between_members_as_percent_of_their_mean_size": 11.1}, "r²SCAN+rVV10 against RPA+rSE": {"on_each_member's_sign": {"agree": 2, "disagree": 0}, "on_each_pair's_order": {"agree": 1, "disagree": 0}, "mean_difference": -0.31, "mean_absolute_difference_as_percent_of_the_mean_size": 45.6, "mean_absolute_difference_in_changes_between_members_as_percent_of_their_mean_size": 11.1}, "rev-vdW-DF2 against RPA+rSE": {"on_each_member's_sign": {"agree": 2, "disagree": 0}, "on_each_pair's_order": {"agree": 1, "disagree": 0}, "mean_difference": -0.195, "mean_absolute_difference_as_percent_of_the_mean_size": 28.7, "mean_absolute_difference_in_changes_between_members_as_percent_of_their_mean_size": 5.6}, "RPBE-D3 against RPA+rSE": {"on_each_member's_sign": {"agree": 2, "disagree": 0}, "on_each_pair's_order": {"agree": 1, "disagree": 0}, "mean_difference": 0.02, "mean_absolute_difference_as_percent_of_the_mean_size": 2.9, "mean_absolute_difference_in_changes_between_members_as_percent_of_their_mean_size": 7.4}, "HSE06-D3 against RPA+rSE": {"on_each_member's_sign": {"agree": 2, "disagree": 0}, "on_each_pair's_order": {"agree": 1, "disagree": 0}, "mean_difference": -0.24, "mean_absolute_difference_as_percent_of_the_mean_size": 35.3, "mean_absolute_difference_in_changes_between_members_as_percent_of_their_mean_size": 25.9}, "ωB97M-V against RPA+rSE": {"on_each_member's_sign": {"agree": 2, "disagree": 0}, "on_each_pair's_order": {"agree": 1, "disagree": 0}, "mean_difference": -0.105, "mean_absolute_difference_as_percent_of_the_mean_size": 15.4, "mean_absolute_difference_in_changes_between_members_as_percent_of_their_mean_size": 9.3}}}]}